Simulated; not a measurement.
{"material": "Pnma MoO₃(100) on F-43m ScPtSb(110)", "family": "junctions of semiconductors and insulators", "design": {"substrate": "ScPtSb", "film": "MoO3", "fit": 1}, "method": "One abrupt interface between two stoichiometric slabs in vacuum, at 0 K, with the film strained to the substrate. Indices are on the axes of each space group's standard setting. Each crystal was relaxed beforehand in r²SCAN+rVV10 in VASP. The learned potential PET-MAD ranked its faces and endings, and with D3 chose the arrangement, and but for magnetic metals and some other magnets set the film's thinning and inner displacements and each slab's far face, which DFT holds as they are. r²SCAN+rVV10 in our DFT code (PAW, 480 eV, dipole correction) relaxed up to 6 Å on each side of the interface, and the same atoms of each slab alone, for up to three pairs of endings. The values are those of the pair with the highest work of separation less the cost of its two cuts, which is the potential's less what the bare slabs gain in DFT. Band edges are those of the unstrained bulk crystals in HSE06, plus any spin–orbit shift from r²SCAN in VASP, lined up by the atoms' potentials in each slab's middle, and followed to the interface along any field there.", "check_against_measurements": {"summary": "The valence offsets were compared with published measurements on 103 pairs, whatever face was measured, and the conduction offsets on 40, many of them derived from measured gaps. They were 0.91 and 0.93 eV off (root mean square). Half of the valence offsets were within 0.38 eV, but 19 missed by over 1 eV, and the worst by 3.9 eV. Sorted afterwards, those with a face that is said to be made neutral by a partly filled plane, or with a warning of a field, did no better than predicting no change, and those with a gap of over 6 eV were about 1.2 eV off. The work and the dipole are unchecked. About a fifth of the library was added after this comparison: most of its magnets, ordered alloys and semimetals, every crystal of over 24 atoms, and those with Pr, Nd or a noble gas.", "properties": {"valence offset": {"bar": "missed, with a mean error in a change of 0.92 eV, against a bar of 0.35 and 1.76 for predicting no change", "least_change_taken_as_resolved": "0.95 eV"}, "conduction offset": {"bar": "missed, with a mean error in a change of 0.70 eV, against a bar of 0.35 and 1.42 for predicting no change", "least_change_taken_as_resolved": "0.95 eV"}}}, "known_limit": "Our DFT code often warns that a k-mesh, which is shifted off Γ, lacks the crystal's symmetry. For 107 bulk crystals with that warning, the HSE06 gaps were within 0.1 eV of VASP's. Its effect on the slabs is untested.", "warnings": ["Nothing tests how far the two crystals would react in time, or whether this interface could be grown. Other faces, endings or oxygen contents can give very different values."], "caution": "Some of these results are doubtful; see the notes after them.", "substrate": {"formula": "ScPtSb", "space_group": "F-43m", "lattice_lengths_A": [6.338, 6.338, 6.338], "face": "(110)", "cells_in_the_ending": 1, "outer_planes_before_relaxing": "ScPtSb, ScPtSb at 2.2 Å", "on_the_relaxed_bare_face": "each element's outermost atom lies at a depth of 0.0 Å for Sb, 0.3 Å for Sc and 0.4 Å for Pt", "hse06_gap_eV": 0.78, "r2scan_rvv10_gap_without_spin_orbit_coupling_eV": 0.75, "spin_orbit_coupling_included": true, "bare_ionisation_energy_eV": 4.0, "bare_electron_affinity_eV": 3.23}, "film": {"formula": "MoO3", "space_group": "Pnma", "lattice_lengths_A": [13.616, 3.687, 3.901], "face": "(100)", "cells_in_the_ending": 1, "outer_planes_before_relaxing": "O, MoO at 1.8 Å, O at 2.2 Å", "on_the_relaxed_bare_face": "each element's outermost atom lies at a depth of 0.0 Å for O and 1.7 Å for Mo", "note": "The lattice lengths are the unstrained crystal's, and the bare levels the strained film's.", "hse06_gap_eV": 3.2, "r2scan_rvv10_gap_without_spin_orbit_coupling_eV": 2.25, "spin_orbit_coupling_included": true, "bare_ionisation_energy_eV": 9.53, "bare_electron_affinity_eV": 6.32}, "fit": "6 cells of MoO₃(100) on 3 of ScPtSb(110), with [001] along [1-1-2], in 85.2 Å² and 234 atoms; the film is strained by −0.5% and −0.7% in the plane and +0.9% along its normal", "values": {"valence_offset_eV": -3.1, "conduction_offset_eV": -0.67, "work_of_separation_J_per_m2": 1.39, "shortest_distance_across_A": 1.97, "interface_dipole_eV": 2.43, "alignment": "staggered (type II), with the lower conduction edge in MoO₃ and the higher valence edge in ScPtSb"}, "standard_errors": {"valence_offset_eV": 0.2, "conduction_offset_eV": 0.2, "interface_dipole_eV": 0.2}, "definitions": {"valence_offset_eV": "The film's valence edge less the substrate's.", "conduction_offset_eV": "The film's conduction edge less the substrate's.", "work_of_separation_J_per_m2": "The energy to part the interface into two relaxed slabs, with the film still strained.", "shortest_distance_across_A": "The shortest distance between an atom of the substrate and one of the film.", "interface_dipole_eV": "How far joining raises the film's levels against the substrate's, from where a common vacuum level puts them.", "standard_errors": "Rough allowances for tied endings, a field in a slab, charge in r²SCAN's bands or a semimetal's gap on the k-mesh. They aren't statistical, and leave out the method's own error."}, "search": ["the learned potential PET-MAD, with D3's dispersion, relaxed 32 placings, and has a work of separation of 1.44 J/m² for this one", "ScPtSb ends, before relaxing and in one cell of its face, in ScPtSb, ScPtSb at 2.2 Å", "MoO₃ ends, before relaxing and in one cell of its face, in O, MoO at 1.8 Å, O at 2.2 Å"], "other_endings": [], "bonding": "shortest distance across 1.97 Å (O–Sc, the film's atom first); contacts within 1.17 times their covalent radii and 0.7 Å of both atoms' shortest: O–Sc 8.2 per nm² at 1.97–2.16 Å, O–Sb 2.3 per nm² at 2.03–2.11 Å, O–Pt 1.2 per nm² at 2.27 Å", "structure": {"cell_A": [[4.482, 6.338, 0.0], [-8.964, 6.338, 0.0], [0.0, 0.0, 56.0]], "symbols": "Sc Pt Sb Sc Pt Sb Sc Pt Sb Sc Pt Sb Sc Pt Sb Sc Pt Sb Sc Pt Sb Sc Pt Sb Sc Pt Sb Sc Pt Sb Sc Pt Sb Sc Pt Sb Sc Pt Sb Sc Pt Sb Sc Pt Sb Sc Pt Sb Sc Pt Sb Sc Pt Sb Sc Pt Sb Sc Pt Sb Sc Pt Sb Sc Pt Sb Sc Pt Sb Sc Pt Sb Sc Pt Sb Sc Pt Sb Sc Pt Sb Sc Pt Sb Sc Pt Sb Sc Pt Sb O Mo O O O O Mo O O Mo O O O O Mo O O Mo O O O O Mo O O Mo O O O O Mo O O Mo O O O O Mo O O Mo O O O O Mo O O Mo O O O O Mo O O Mo O O O O Mo O O Mo O O O O Mo O O Mo O O O O Mo O O Mo O O O O Mo O O Mo O O O O Mo O O Mo O O O O Mo O O Mo O O O O Mo O O Mo O O O O Mo O O Mo O O O O Mo O O Mo O O O O Mo O O Mo O O O O Mo O", "substrate_atoms": 90, "positions_from_the_learned_potential_A": [[-2.24, 9.42, 7.29], [-4.48, 7.84, 7.38], [-2.24, 6.24, 7.02], [-4.48, 6.32, 9.43], [-2.24, 11.08, 9.44], [-4.48, 9.52, 9.45], [-2.24, 9.51, 11.68], [-4.48, 7.92, 11.68], [-2.24, 6.34, 11.68], [-4.48, 6.34, 13.92], [-2.24, 11.09, 13.92], [-4.48, 9.51, 13.92], [-2.24, 9.51, 16.16], [-4.48, 7.92, 16.16], [-2.24, 6.34, 16.16], [-4.48, 6.34, 18.4], [-2.24, 11.09, 18.4], [-4.48, 9.51, 18.4], [-2.24, 9.51, 20.64], [-4.48, 7.92, 20.64], [-2.24, 6.34, 20.64], [-4.49, 6.36, 22.92], [-6.72, 4.76, 22.87], [-4.48, 9.49, 22.89], [-2.21, 9.43, 25.03], [-4.51, 7.94, 25.27], [-2.28, 6.35, 25.15], [-4.88, 6.6, 28.0], [-2.18, 10.9, 27.05], [-4.49, 9.76, 27.25], [-6.72, 9.42, 7.29], [0.0, 1.5, 7.38], [-6.72, 6.24, 7.02], [-4.48, 12.66, 9.43], [2.24, 4.74, 9.44], [0.0, 3.18, 9.45], [2.24, 3.17, 11.68], [0.0, 1.58, 11.68], [-6.72, 6.34, 11.68], [0.0, 0.0, 13.92], [2.24, 4.75, 13.92], [-0.0, 3.17, 13.92], [2.24, 3.17, 16.16], [-0.0, 1.58, 16.16], [-6.72, 6.34, 16.16], [0.0, 0.0, 18.4], [2.24, 4.75, 18.4], [-0.0, 3.17, 18.4], [2.24, 3.17, 20.64], [-0.0, 1.58, 20.64], [-6.72, 6.34, 20.64], [-8.96, 6.35, 22.9], [2.25, 4.76, 22.87], [-0.0, 3.16, 22.88], [-6.72, 9.5, 25.07], [0.02, 1.58, 25.2], [-6.71, 6.36, 25.12], [-8.69, 6.56, 27.68], [2.24, 4.73, 27.14], [-0.01, 3.36, 27.2], [-2.24, 3.08, 7.29], [0.0, 7.84, 7.38], [2.24, 6.24, 7.02], [0.0, 6.32, 9.43], [-2.24, 4.74, 9.44], [-4.48, 3.18, 9.45], [-2.24, 3.17, 11.68], [-0.0, 7.92, 11.68], [2.24, 6.34, 11.68], [-0.0, 6.34, 13.92], [-2.24, 4.75, 13.92], [0.0, 9.51, 13.92], [-2.24, 3.17, 16.16], [-0.0, 7.92, 16.16], [2.24, 6.34, 16.16], [-0.0, 6.34, 18.4], [-2.24, 4.75, 18.4], [0.0, 9.51, 18.4], [-2.24, 3.17, 20.64], [-0.0, 7.92, 20.64], [2.24, 6.34, 20.64], [-0.0, 6.31, 22.86], [-2.26, 4.77, 22.87], [-0.0, 9.49, 22.86], [-2.27, 3.12, 25.04], [-0.01, 7.85, 25.09], [2.25, 6.37, 25.12], [-0.14, 6.45, 27.6], [-2.28, 4.59, 27.08], [0.0, 9.44, 27.29], [-2.35, 2.99, 48.98], [-2.44, 2.86, 47.33], [1.04, 7.78, 47.1], [-0.78, 2.05, 46.77], [-0.04, 6.25, 44.93], [2.62, 6.84, 44.62], [1.62, 5.43, 44.39], [1.53, 5.31, 42.72], [1.16, 7.95, 42.11], [1.24, 8.08, 40.44], [-0.01, 6.34, 40.21], [2.56, 6.78, 39.89], [1.08, 7.85, 38.06], [-0.82, 1.95, 37.75], [2.39, 6.56, 37.52], [2.48, 6.69, 35.85], [-2.38, 2.99, 35.23], [-2.46, 2.87, 33.59], [1.08, 7.73, 33.34], [-0.83, 2.1, 32.83], [-0.06, 6.3, 31.31], [2.62, 6.79, 30.99], [1.57, 5.4, 30.72], [1.2, 5.81, 28.97], [-0.11, 6.16, 48.98], [-0.2, 6.03, 47.33], [-1.2, 4.61, 47.1], [1.46, 5.21, 46.77], [-2.29, 3.08, 44.93], [0.38, 3.67, 44.62], [-0.62, 2.26, 44.39], [-0.71, 2.14, 42.72], [-1.09, 4.78, 42.11], [-1.0, 4.91, 40.44], [-2.25, 3.17, 40.21], [0.32, 3.61, 39.89], [-1.16, 4.68, 38.06], [1.42, 5.12, 37.75], [0.15, 3.39, 37.52], [0.24, 3.52, 35.85], [-0.14, 6.16, 35.23], [-0.21, 6.03, 33.57], [-1.26, 4.61, 33.34], [1.41, 5.07, 32.85], [-2.34, 3.13, 30.61], [0.28, 3.63, 30.56], [-0.72, 2.17, 30.72], [-0.52, 1.51, 28.98], [-8.33, 7.22, 48.98], [-8.42, 7.09, 47.33], [-4.93, 12.01, 47.1], [-6.75, 6.27, 46.77], [-6.02, 10.47, 44.93], [-3.36, 11.07, 44.62], [-4.36, 9.66, 44.39], [-4.44, 9.54, 42.72], [-4.82, 12.18, 42.11], [-4.73, 12.3, 40.44], [2.97, 4.22, 40.21], [-3.41, 11.01, 39.89], [-4.9, 12.08, 38.06], [-6.8, 6.18, 37.75], [-3.58, 10.78, 37.52], [-3.5, 10.91, 35.85], [0.61, 0.88, 35.23], [0.5, 0.77, 33.58], [3.92, 5.69, 33.33], [-6.9, 6.12, 32.96], [2.87, 4.07, 30.64], [-3.51, 10.89, 30.54], [-4.71, 9.12, 30.77], [-4.53, 8.47, 28.85], [-6.09, 10.39, 48.98], [-6.18, 10.26, 47.33], [-7.17, 8.84, 47.1], [-4.51, 9.44, 46.77], [-8.26, 7.3, 44.93], [-5.6, 7.9, 44.62], [-6.6, 6.49, 44.39], [-6.68, 6.37, 42.72], [-7.06, 9.01, 42.11], [-6.97, 9.14, 40.44], [0.73, 1.05, 40.21], [-5.66, 7.84, 39.89], [-7.14, 8.91, 38.06], [-4.56, 9.35, 37.75], [-5.82, 7.61, 37.52], [-5.74, 7.74, 35.85], [2.85, 4.05, 35.23], [2.77, 3.91, 33.59], [-7.19, 8.78, 33.34], [-4.59, 9.42, 32.83], [-8.26, 7.26, 31.24], [-5.73, 7.7, 30.96], [-6.97, 6.03, 30.76], [-6.85, 6.39, 28.85], [-5.34, 5.11, 48.98], [-5.43, 4.98, 47.33], [-1.95, 9.9, 47.1], [-3.76, 4.16, 46.77], [-3.03, 8.36, 44.93], [-0.37, 8.95, 44.62], [-1.37, 7.54, 44.39], [-1.46, 7.42, 42.72], [-1.83, 10.06, 42.11], [-1.75, 10.19, 40.44], [-3.0, 8.45, 40.21], [-0.43, 8.9, 39.89], [-1.91, 9.96, 38.06], [-3.81, 4.07, 37.75], [-0.59, 8.67, 37.52], [-0.51, 8.8, 35.85], [-5.37, 5.1, 35.23], [-5.45, 4.97, 33.58], [-1.99, 9.86, 33.35], [-3.81, 4.04, 32.87], [-2.99, 8.31, 31.14], [-0.4, 9.02, 30.56], [-1.35, 7.55, 30.75], [-1.43, 7.07, 29.02], [-3.1, 8.28, 48.98], [-3.19, 8.15, 47.33], [-4.19, 6.73, 47.1], [-1.52, 7.33, 46.77], [-5.27, 5.19, 44.93], [-2.61, 5.79, 44.62], [-3.61, 4.37, 44.39], [-3.7, 4.25, 42.72], [-4.07, 6.89, 42.11], [-3.99, 7.02, 40.44], [-5.24, 5.28, 40.21], [-2.67, 5.73, 39.89], [-4.15, 6.79, 38.06], [-1.57, 7.24, 37.75], [-2.83, 5.5, 37.52], [-2.75, 5.63, 35.85], [-3.13, 8.27, 35.23], [-3.19, 8.15, 33.58], [-4.23, 6.71, 33.34], [-1.52, 7.36, 33.02], [-5.39, 5.15, 31.28], [-2.54, 5.77, 31.19], [-3.62, 4.5, 30.76], [-3.95, 5.24, 29.1]], "relaxed_positions_A": [[-2.24, 9.42, 7.29], [-4.48, 7.84, 7.38], [-2.24, 6.24, 7.02], [-4.48, 6.32, 9.43], [-2.24, 11.08, 9.44], [-4.48, 9.52, 9.45], [-2.24, 9.51, 11.68], [-4.48, 7.92, 11.68], [-2.24, 6.34, 11.68], [-4.48, 6.34, 13.92], [-2.24, 11.09, 13.92], [-4.48, 9.51, 13.92], [-2.24, 9.51, 16.16], [-4.48, 7.92, 16.16], [-2.24, 6.34, 16.16], [-4.48, 6.34, 18.4], [-2.24, 11.09, 18.4], [-4.48, 9.51, 18.4], [-2.24, 9.51, 20.64], [-4.48, 7.92, 20.64], [-2.24, 6.34, 20.64], [-4.48, 6.35, 22.9], [-6.72, 4.77, 22.85], [-4.49, 9.51, 22.88], [-2.2, 9.45, 25.04], [-4.51, 7.97, 25.19], [-2.32, 6.34, 25.14], [-4.84, 6.72, 27.98], [-2.16, 10.99, 27.05], [-4.46, 9.82, 27.13], [-6.72, 9.42, 7.29], [0.0, 1.5, 7.38], [-6.72, 6.24, 7.02], [-4.48, 12.66, 9.43], [2.24, 4.74, 9.44], [0.0, 3.18, 9.45], [2.24, 3.17, 11.68], [0.0, 1.58, 11.68], [-6.72, 6.34, 11.68], [0.0, 0.0, 13.92], [2.24, 4.75, 13.92], [0.0, 3.17, 13.92], [2.24, 3.17, 16.16], [0.0, 1.58, 16.16], [-6.72, 6.34, 16.16], [0.0, 0.0, 18.4], [2.24, 4.75, 18.4], [0.0, 3.17, 18.4], [2.24, 3.17, 20.64], [0.0, 1.58, 20.64], [-6.72, 6.34, 20.64], [-8.97, 6.35, 22.91], [2.25, 4.76, 22.88], [-0.0, 3.16, 22.89], [-6.74, 9.53, 25.13], [0.03, 1.61, 25.21], [-6.7, 6.39, 25.08], [-8.7, 6.54, 27.66], [2.27, 4.76, 27.24], [-0.03, 3.32, 27.29], [-2.24, 3.08, 7.29], [0.0, 7.84, 7.38], [2.24, 6.24, 7.02], [0.0, 6.32, 9.43], [-2.24, 4.74, 9.44], [-4.48, 3.18, 9.45], [-2.24, 3.17, 11.68], [0.0, 7.92, 11.68], [2.24, 6.34, 11.68], [0.0, 6.34, 13.92], [-2.24, 4.75, 13.92], [0.0, 9.51, 13.92], [-2.24, 3.17, 16.16], [0.0, 7.92, 16.16], [2.24, 6.34, 16.16], [0.0, 6.34, 18.4], [-2.24, 4.75, 18.4], [0.0, 9.51, 18.4], [-2.24, 3.17, 20.64], [0.0, 7.92, 20.64], [2.24, 6.34, 20.64], [-0.01, 6.31, 22.88], [-2.25, 4.76, 22.87], [-0.0, 9.5, 22.85], [-2.27, 3.13, 25.08], [-0.01, 7.87, 25.07], [2.25, 6.37, 25.14], [-0.17, 6.47, 27.49], [-2.27, 4.61, 27.17], [-0.03, 9.53, 27.24], [-2.16, 3.14, 48.9], [-2.25, 3.01, 47.24], [1.23, 7.93, 47.01], [-0.59, 2.19, 46.68], [0.15, 6.39, 44.84], [2.81, 6.99, 44.53], [1.81, 5.58, 44.3], [1.72, 5.46, 42.63], [1.35, 8.1, 42.02], [1.43, 8.22, 40.35], [0.18, 6.48, 40.12], [2.75, 6.93, 39.8], [1.27, 8.0, 37.97], [-0.63, 2.1, 37.66], [2.58, 6.7, 37.43], [2.67, 6.83, 35.76], [-2.19, 3.14, 35.14], [-2.25, 3.05, 33.49], [1.28, 7.88, 33.27], [-0.66, 2.2, 32.7], [0.14, 6.53, 31.18], [2.82, 6.88, 30.68], [1.7, 5.48, 30.58], [1.18, 5.93, 28.85], [0.08, 6.31, 48.9], [-0.01, 6.18, 47.24], [-1.01, 4.76, 47.01], [1.65, 5.36, 46.68], [-2.1, 3.22, 44.84], [0.57, 3.82, 44.53], [-0.43, 2.41, 44.3], [-0.52, 2.29, 42.63], [-0.9, 4.93, 42.02], [-0.81, 5.06, 40.35], [-2.06, 3.31, 40.12], [0.51, 3.76, 39.8], [-0.97, 4.83, 37.97], [1.61, 5.27, 37.66], [0.34, 3.53, 37.43], [0.43, 3.67, 35.76], [0.05, 6.31, 35.14], [-0.01, 6.21, 33.47], [-1.02, 4.73, 33.24], [1.6, 5.25, 32.67], [-2.18, 3.25, 30.57], [0.42, 3.79, 30.49], [-0.57, 2.28, 30.66], [-0.32, 1.82, 28.74], [-8.14, 7.37, 48.9], [-8.23, 7.24, 47.24], [-4.74, 12.15, 47.01], [-6.56, 6.42, 46.68], [-5.83, 10.62, 44.84], [-3.17, 11.21, 44.53], [-4.17, 9.8, 44.3], [-4.25, 9.68, 42.63], [-4.63, 12.32, 42.02], [-4.54, 12.45, 40.35], [3.16, 4.37, 40.12], [-3.22, 11.16, 39.8], [-4.71, 12.22, 37.97], [-6.61, 6.33, 37.66], [-3.39, 10.93, 37.43], [-3.31, 11.06, 35.76], [0.8, 1.02, 35.14], [0.73, 0.93, 33.48], [4.08, 5.85, 33.24], [-6.73, 6.26, 32.87], [3.06, 4.14, 30.57], [-3.36, 11.02, 30.44], [-4.51, 9.27, 30.65], [-4.41, 8.62, 28.76], [-5.9, 10.53, 48.9], [-5.99, 10.4, 47.24], [-6.98, 8.99, 47.01], [-4.32, 9.59, 46.68], [-8.07, 7.45, 44.84], [-5.41, 8.04, 44.53], [-6.41, 6.63, 44.3], [-6.49, 6.51, 42.63], [-6.87, 9.15, 42.02], [-6.78, 9.28, 40.35], [0.92, 1.2, 40.12], [-5.47, 7.99, 39.8], [-6.95, 9.05, 37.97], [-4.37, 9.5, 37.66], [-5.63, 7.76, 37.43], [-5.55, 7.89, 35.76], [3.04, 4.19, 35.14], [2.97, 4.1, 33.48], [-7.04, 8.97, 33.26], [-4.45, 9.54, 32.75], [-8.07, 7.42, 31.1], [-5.51, 7.76, 30.8], [-6.77, 6.18, 30.64], [-6.81, 6.51, 28.7], [-5.15, 5.25, 48.9], [-5.24, 5.12, 47.24], [-1.76, 10.04, 47.01], [-3.57, 4.3, 46.68], [-2.84, 8.51, 44.84], [-0.18, 9.1, 44.53], [-1.18, 7.69, 44.3], [-1.27, 7.57, 42.63], [-1.64, 10.21, 42.02], [-1.56, 10.34, 40.35], [-2.81, 8.6, 40.12], [-0.24, 9.04, 39.8], [-1.72, 10.11, 37.97], [-3.62, 4.21, 37.66], [-0.4, 8.81, 37.43], [-0.32, 8.95, 35.76], [-5.18, 5.25, 35.14], [-5.19, 5.23, 33.48], [-1.8, 10.02, 33.28], [-3.61, 4.19, 32.77], [-2.81, 8.48, 31.13], [-0.23, 9.16, 30.41], [-1.19, 7.69, 30.62], [-1.35, 7.3, 28.89], [-2.91, 8.42, 48.9], [-3.0, 8.29, 47.24], [-4.0, 6.87, 47.01], [-1.33, 7.47, 46.68], [-5.08, 5.34, 44.84], [-2.42, 5.93, 44.53], [-3.42, 4.52, 44.3], [-3.51, 4.4, 42.63], [-3.88, 7.04, 42.02], [-3.8, 7.17, 40.35], [-5.05, 5.43, 40.12], [-2.48, 5.87, 39.8], [-3.96, 6.94, 37.97], [-1.38, 7.38, 37.66], [-2.64, 5.65, 37.43], [-2.56, 5.78, 35.76], [-2.94, 8.42, 35.14], [-2.94, 8.42, 33.48], [-4.04, 6.86, 33.24], [-1.34, 7.45, 32.94], [-5.23, 5.23, 31.16], [-2.37, 5.92, 31.0], [-3.46, 4.62, 30.66], [-3.8, 5.37, 28.97]], "largest_force_eV_per_A": 0.115}, "notes_on_the_results": {"warnings": ["In r²SCAN's narrower gaps the two crystals' bands overlap, so charge that passes between them may make the offsets too small."]}, "run_times": ["structure search with the learned potential PET-MAD and D3 (234 atoms): 779 s on 16 vCPUs (AMD EPYC).", "r²SCAN+rVV10 potentials and edges of a bulk crystal in our DFT code, 2 runs (3 to 16 atoms): 5 to 6 s each on 16 vCPUs (AMD EPYC).", "HSE06 band edges of a bulk crystal in our DFT code, 2 runs (3 to 16 atoms): 10 to 13 s each on 16 vCPUs (AMD EPYC, Intel Xeon).", "r²SCAN+rVV10 relaxation of a slab in our DFT code, 3 runs (90 to 234 atoms): 155 to 2,769 s each on 16 vCPUs (Intel Xeon).", "r²SCAN+rVV10 single point of a slab in our DFT code, 3 runs (90 to 234 atoms): 66 to 418 s each on 16 vCPUs (Intel Xeon)."]}